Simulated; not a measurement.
{"series": "Local modes of Al_Ge–P_Ge(0) across hosts", "what_changes": "the host", "about": "These values are gathered from the members' own records, and the series may have further members that aren't given here. A pair of members is compared in the methods that have both. The methods disagree on it if two put it in opposite orders, each by more than any stated margin, and it's otherwise too close to tell if one is within that margin. Signs are counted likewise. A percentage is null where the mean size is within the margin. Agreement between methods doesn't show that they're right.", "quantities": [{"quantity": "the harmonic wavenumber of the highest local vibrational mode of the defect's light atoms and their neighbours, in cm⁻¹", "methods_and_checks": ["Plane-wave PAW DFT in VASP, by finite displacements, in cells of 64 to 224 sites. Each method relaxes the defect itself, on one fixed lattice. A mode counts as local only outside the host's phonon bands, so a defect with none may still vibrate faster than one whose mode lies in a gap between them. Another method's value is for the mode that is highest in r²SCAN, though it may not be that method's own highest. It's r²SCAN's value times their ratio, which may be from a smaller cell or fewer k-points. A small v is a vacancy. For modes of heavier atoms, r²SCAN passed a check against 45 measured lines in semiconductors, with none in an oxide. It found no mode for one. Its harmonic values of the rest were 2.0% off on average and 9% at worst, and its changes between defects in one host were 8% off, with the right sign in 269 of the 270 that were over 3%. HSE06 was about 2% off, and PBEsol and RPBE 3 to 4% too low."], "members": [{"member": "germanium", "note": "In r²SCAN it lies 34% above the host's phonon bands. The light atom with the largest share is P (48%), which is nearest to Ge at 2.41 Å and Ge at 2.41 Å.", "r²SCAN": 397.0, "HSE06": 402.0, "PBEsol": 392.0, "RPBE": 406.0}, {"member": "quartz-type GeO₂", "note": "In r²SCAN it lies 20% above the host's phonon bands. The light atom with the largest share is P (35%), which is nearest to O at 1.50 Å and O at 1.55 Å.", "r²SCAN": 1181.0, "HSE06": 1202.0, "PBEsol": 1153.0, "RPBE": 1132.0}], "agreement": {"margin": 10.0, "all methods": {"on_each_member's_sign": {"agree": 2, "disagree": 0}, "on_each_pair's_order": {"agree": 1, "disagree": 0}}, "HSE06 against r²SCAN": {"on_each_member's_sign": {"agree": 2, "disagree": 0}, "on_each_pair's_order": {"agree": 1, "disagree": 0}, "mean_difference": 13.0, "mean_absolute_difference_as_percent_of_the_mean_size": 1.6, "mean_absolute_difference_in_changes_between_members_as_percent_of_their_mean_size": 2.0}, "PBEsol against r²SCAN": {"on_each_member's_sign": {"agree": 2, "disagree": 0}, "on_each_pair's_order": {"agree": 1, "disagree": 0}, "mean_difference": -16.5, "mean_absolute_difference_as_percent_of_the_mean_size": 2.1, "mean_absolute_difference_in_changes_between_members_as_percent_of_their_mean_size": 2.9}, "RPBE against r²SCAN": {"on_each_member's_sign": {"agree": 2, "disagree": 0}, "on_each_pair's_order": {"agree": 1, "disagree": 0}, "mean_difference": -20.0, "mean_absolute_difference_as_percent_of_the_mean_size": 3.7, "mean_absolute_difference_in_changes_between_members_as_percent_of_their_mean_size": 7.4}}}]}